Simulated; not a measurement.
{"formula": "Zr3Al5", "space_group": "Pmmm", "property": "plasma frequency and Fermi velocity", "method": {"name": "r²SCAN", "program": "The DFT code and BoltzTraP2 26.3.1", "known_error": "In our tests on 28 metals, its plasma frequencies missed the measured ones by 13% in the median and were mostly too high, most of all in the magnets Fe and FeSn, at 1.7 and 2.6 times the measured."}, "notes": ["BoltzTraP2 interpolated the bands from 252 irreducible k-points. The sums over the Fermi surface are at 300 K, without spin–orbit coupling. The plasma frequency is Drude's, unscreened. All electrons are taken to have one mean free path λ, which isn't calculated. Correlations that make electrons heavier are left out."], "caution": "The crystal's structure or ground state is in some doubt; see the notes after the results.", "structure": {"cell": {"a": 4.071, "b": 4.196, "c": 8.583}, "sites": [["Zr", "1a", 0, 0, 0], ["Zr", "2s", 0.5, 0, 0.2719], ["Al", "1c", 0, 0, 0.5], ["Al", "1f", 0.5, 0.5, 0], ["Al", "1h", 0.5, 0.5, 0.5], ["Al", "2r", 0, 0.5, 0.2455]], "relaxed_in": "r²SCAN", "starting_structure": "a guess, made by putting other elements into another crystal's structure, and relaxing or resizing it with learned potentials"}, "values": {"plasma_frequency_eV": 3.92, "rms_fermi_velocity_1e5_m_per_s": 4.97, "resistivity_times_mean_free_path_1e-16_ohm_m2": 17.2, "lowest_plasma_frequency_eV": 3.54, "highest_plasma_frequency_eV": 4.21, "resistivity_times_mean_free_path_along_best_axis_1e-16_ohm_m2": 15.9, "resistivity_times_mean_free_path_along_worst_axis_1e-16_ohm_m2": 18.7}, "ground_state": {"method": "r²SCAN", "program": "dft", "energy_above_hull_meV_per_atom": 76, "magnetic_order": "none"}, "notes_on_the_results": {"notes": ["The plasma frequency is 4.21 eV along a, 3.99 along c and 3.54 along b, with a root mean square of 3.92. On their own k-mesh, these sums have 0.44 states per eV and atom at the Fermi level.", "The resistivity times λ is 15.9 × 10⁻¹⁶ Ω m² along a, 17.3 along c and 18.7 along b, with a harmonic mean of 17.2.", "The remaining notes are on the crystal's structure and ground state.", "Another structure of this formula, one built by analogy with a form of Zr₃Ga₅, in space group Cmcm, lies 45 meV per atom below the crystal."]}, "run_times": {"this_property": ["r²SCAN single point with band energies (8 atoms, 294 k-points, bands at 100 k-points): 18 s on 4 vCPUs (Intel Xeon).", "r²SCAN single point with band energies, 2 runs (8 atoms, 294 k-points): 6 s (bands at 320 k-points) and 9 s (bands at 252 k-points) on 16 vCPUs (Intel Xeon).", "BoltzTraP2, band interpolation and Boltzmann transport, 2 runs (8 atoms, 5 bands): 5 s (252 irreducible k-points) and 6 s (100 irreducible k-points) on 4 vCPUs (AMD EPYC).", "Together these used 5.9 vCPU-minutes."]}}